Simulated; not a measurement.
{"series": "Diffusion of P along the Σ13 (510)[001] symmetric tilt boundary of metals", "what_changes": "the host", "about": "These values are gathered from the members' own records, and the series may have further members that aren't given here. A pair of members is compared in the methods that have both. The methods disagree on it if two put it in opposite orders, each by more than any stated margin, and it's otherwise too close to tell if one is within that margin. Signs are counted likewise. A percentage is null where the mean size is within the margin. Agreement between methods doesn't show that they're right.", "quantities": [{"quantity": "activation energy in the easiest direction, in eV", "methods_and_checks": ["r²SCAN forms and saddles in the DFT code, from a learned potential's search, with the other methods as single points on those structures, scaled to their own lattices. They're at 0 K, with one defect in a small periodic cell. Each activation energy counts from the lowest state in its own cell, so a boundary that binds the mover can have a higher one than the crystal and still carry more. H, B, C, N and O were made to travel only as interstitials. This sort missed its lab check, of activation energies in metals. Differences between guests in one metal were off by 0.41 eV, or 148% of their measured size. Differences between metals' self-diffusion were off by 0.50 eV, or 54% of their measured size. Most guests' measurements are of the triple product, which includes segregation, and were compared with the route's top over the guest in the perfect crystal. The median of three of our higher-energy boundaries stood for a polycrystal. Each was taken in its easiest direction, though a real polycrystal needs the harder ones too."], "members": [{"member": "Cu (fcc)", "note": "For P as an interstitial, or on a site beside an interstitial Cu atom, at the boundary: in this narrow cell it can travel through its periodic image, by a closed row of displaced atoms or by leaving a part of itself behind, which is no lone defect's route. Such forms, and the hops whose proposed paths do so, were set aside. ", "r²SCAN": 0.55, "PBEsol": 0.51, "RPBE": 0.48}, {"member": "Mo (bcc)", "r²SCAN": 2.58, "PBEsol": 2.57, "RPBE": 2.4}], "agreement": {"margin": 0.05, "all methods": {"on_each_member's_sign": {"agree": 2, "disagree": 0}, "on_each_pair's_order": {"agree": 1, "disagree": 0}}, "PBEsol against r²SCAN": {"on_each_member's_sign": {"agree": 2, "disagree": 0}, "on_each_pair's_order": {"agree": 1, "disagree": 0}, "mean_difference": -0.025, "mean_absolute_difference_as_percent_of_the_mean_size": 1.6, "mean_absolute_difference_in_changes_between_members_as_percent_of_their_mean_size": 1.5}, "RPBE against r²SCAN": {"on_each_member's_sign": {"agree": 2, "disagree": 0}, "on_each_pair's_order": {"agree": 1, "disagree": 0}, "mean_difference": -0.125, "mean_absolute_difference_as_percent_of_the_mean_size": 8.0, "mean_absolute_difference_in_changes_between_members_as_percent_of_their_mean_size": 5.4}}}, {"quantity": "segregation energy of the lowest state, in eV (negative where it's bound)", "methods_and_checks": ["r²SCAN forms and saddles in the DFT code, from a learned potential's search, with the other methods as single points on those structures, scaled to their own lattices. They're at 0 K, with one defect in a small periodic cell. Each activation energy counts from the lowest state in its own cell, so a boundary that binds the mover can have a higher one than the crystal and still carry more. H, B, C, N and O were made to travel only as interstitials. This sort missed its lab check, of activation energies in metals. Differences between guests in one metal were off by 0.41 eV, or 148% of their measured size. Differences between metals' self-diffusion were off by 0.50 eV, or 54% of their measured size. Most guests' measurements are of the triple product, which includes segregation, and were compared with the route's top over the guest in the perfect crystal. The median of three of our higher-energy boundaries stood for a polycrystal. Each was taken in its easiest direction, though a real polycrystal needs the harder ones too."], "members": [{"member": "Cu (fcc)", "note": "For P as an interstitial, or on a site beside an interstitial Cu atom, at the boundary: in this narrow cell it can travel through its periodic image, by a closed row of displaced atoms or by leaving a part of itself behind, which is no lone defect's route. Such forms, and the hops whose proposed paths do so, were set aside. ", "r²SCAN": -0.81, "PBEsol": -0.74, "RPBE": -0.73}, {"member": "Mo (bcc)", "r²SCAN": -2.46, "PBEsol": -2.25, "RPBE": -2.3}], "agreement": {"margin": 0.05, "all methods": {"on_each_member's_sign": {"agree": 2, "disagree": 0}, "on_each_pair's_order": {"agree": 1, "disagree": 0}}, "PBEsol against r²SCAN": {"on_each_member's_sign": {"agree": 2, "disagree": 0}, "on_each_pair's_order": {"agree": 1, "disagree": 0}, "mean_difference": 0.14, "mean_absolute_difference_as_percent_of_the_mean_size": 8.6, "mean_absolute_difference_in_changes_between_members_as_percent_of_their_mean_size": 8.5}, "RPBE against r²SCAN": {"on_each_member's_sign": {"agree": 2, "disagree": 0}, "on_each_pair's_order": {"agree": 1, "disagree": 0}, "mean_difference": 0.12, "mean_absolute_difference_as_percent_of_the_mean_size": 7.3, "mean_absolute_difference_in_changes_between_members_as_percent_of_their_mean_size": 4.8}}}, {"quantity": "activation energy in the easiest direction less the perfect crystal's, in eV", "methods_and_checks": ["r²SCAN forms and saddles in the DFT code, from a learned potential's search, with the other methods as single points on those structures, scaled to their own lattices. They're at 0 K, with one defect in a small periodic cell. Each activation energy counts from the lowest state in its own cell, so a boundary that binds the mover can have a higher one than the crystal and still carry more. H, B, C, N and O were made to travel only as interstitials. This sort missed its lab check, of activation energies in metals. Differences between guests in one metal were off by 0.41 eV, or 148% of their measured size. Differences between metals' self-diffusion were off by 0.50 eV, or 54% of their measured size. Most guests' measurements are of the triple product, which includes segregation, and were compared with the route's top over the guest in the perfect crystal. The median of three of our higher-energy boundaries stood for a polycrystal. Each was taken in its easiest direction, though a real polycrystal needs the harder ones too."], "members": [{"member": "Cu (fcc)", "note": "For P as an interstitial, or on a site beside an interstitial Cu atom, at the boundary: in this narrow cell it can travel through its periodic image, by a closed row of displaced atoms or by leaving a part of itself behind, which is no lone defect's route. Such forms, and the hops whose proposed paths do so, were set aside. ", "r²SCAN": -0.95, "PBEsol": -1.13, "RPBE": -0.81}, {"member": "Mo (bcc)", "r²SCAN": -1.46, "PBEsol": -1.33, "RPBE": -1.21}], "agreement": {"margin": 0.05, "all methods": {"on_each_member's_sign": {"agree": 2, "disagree": 0}, "on_each_pair's_order": {"agree": 1, "disagree": 0}}, "PBEsol against r²SCAN": {"on_each_member's_sign": {"agree": 2, "disagree": 0}, "on_each_pair's_order": {"agree": 1, "disagree": 0}, "mean_difference": -0.025, "mean_absolute_difference_as_percent_of_the_mean_size": 12.9, "mean_absolute_difference_in_changes_between_members_as_percent_of_their_mean_size": 60.8}, "RPBE against r²SCAN": {"on_each_member's_sign": {"agree": 2, "disagree": 0}, "on_each_pair's_order": {"agree": 1, "disagree": 0}, "mean_difference": 0.195, "mean_absolute_difference_as_percent_of_the_mean_size": 16.2, "mean_absolute_difference_in_changes_between_members_as_percent_of_their_mean_size": 21.6}}}, {"quantity": "activation energy of that mover's dilute flux in the easiest direction less the perfect crystal's, in eV (with the segregation energy counted)", "methods_and_checks": ["r²SCAN forms and saddles in the DFT code, from a learned potential's search, with the other methods as single points on those structures, scaled to their own lattices. They're at 0 K, with one defect in a small periodic cell. Each activation energy counts from the lowest state in its own cell, so a boundary that binds the mover can have a higher one than the crystal and still carry more. H, B, C, N and O were made to travel only as interstitials. This sort missed its lab check, of activation energies in metals. Differences between guests in one metal were off by 0.41 eV, or 148% of their measured size. Differences between metals' self-diffusion were off by 0.50 eV, or 54% of their measured size. Most guests' measurements are of the triple product, which includes segregation, and were compared with the route's top over the guest in the perfect crystal. The median of three of our higher-energy boundaries stood for a polycrystal. Each was taken in its easiest direction, though a real polycrystal needs the harder ones too."], "members": [{"member": "Cu (fcc)", "note": "For P as an interstitial, or on a site beside an interstitial Cu atom, at the boundary: in this narrow cell it can travel through its periodic image, by a closed row of displaced atoms or by leaving a part of itself behind, which is no lone defect's route. Such forms, and the hops whose proposed paths do so, were set aside. ", "r²SCAN": -1.77, "PBEsol": -1.87, "RPBE": -1.54}, {"member": "Mo (bcc)", "r²SCAN": -3.92, "PBEsol": -3.58, "RPBE": -3.52}], "agreement": {"margin": 0.05, "all methods": {"on_each_member's_sign": {"agree": 2, "disagree": 0}, "on_each_pair's_order": {"agree": 1, "disagree": 0}}, "PBEsol against r²SCAN": {"on_each_member's_sign": {"agree": 2, "disagree": 0}, "on_each_pair's_order": {"agree": 1, "disagree": 0}, "mean_difference": 0.12, "mean_absolute_difference_as_percent_of_the_mean_size": 7.7, "mean_absolute_difference_in_changes_between_members_as_percent_of_their_mean_size": 20.5}, "RPBE against r²SCAN": {"on_each_member's_sign": {"agree": 2, "disagree": 0}, "on_each_pair's_order": {"agree": 1, "disagree": 0}, "mean_difference": 0.315, "mean_absolute_difference_as_percent_of_the_mean_size": 11.1, "mean_absolute_difference_in_changes_between_members_as_percent_of_their_mean_size": 7.9}}}]}